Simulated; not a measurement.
{"reaction": "WH2Cl3 + BH3 → WH3Cl2 + BH2Cl", "what": "Exchange of ligands in the gas: Cl on W changes places with H on the B of BH3.", "about": "One reaction of two uncharged molecules in the gas. The first is a precursor for atomic layer or chemical vapour deposition, a fragment of one or the product of its earlier exchanges, and the other a co-reactant, etchant, by-product or radical that it may meet. Such reactions run where doses overlap, and are only analogues of those on a surface. The reaction was listed by rule, so the same pair may react faster in another way, and its molecules may never have been made. Each is taken as a monomer, though some, such as BH3 and many of Al's, dimerise. Formulas show which atoms are joined, and no multiple bonds.", "method": {"program": "PySCF 2.15.1, in Gaussian basis sets with density fitting. Elements beyond Kr have scalar-relativistic core potentials, and lighter ones no relativity.", "search": "The learned potential OrbMol-v2 searched each molecule's shapes, conformers and spins. It sought the path from random guesses with the bonds half made, and by drawing the free molecules together, and followed each saddle down on both sides. Isomers of one complex are taken to interconvert freely.", "structures": "The lowest few forms of each molecule and the lowest path's saddles were relaxed in ωB97X-D3(BJ), in def2-TZVP with def2-SVP on C and H. So were that path's intermediates, and the reactants' complex and the deepest one where the potential binds them by over 34 kJ/mol, in one whole spin. That functional also gave the harmonic vibrations (by finite differences), the dipoles, the Mayer bond orders and the Hirshfeld charges, whose free atoms are spherical, spin-restricted Hartree–Fock ones.", "energies": "Single points on those structures in def2-TZVPD, with no counterpoise correction. ωB97M-V is the main method, and each molecule has the spin that is lowest in it. Open shells are unrestricted, and so is a singlet saddle, pair's complex or molecule with a partly filled d shell, where ωB97X-D3(BJ) finds that lower. Those states were tested for stability only in that functional, from which the others start. The d⁰ molecules of Cr, Ru and Os were tested too, unless a doubt says otherwise, but are taken as open shells only where all four functionals prefer that by 8 kJ/mol or more, since exact exchange favours it. Other singlet molecules are restricted and untested. r²SCAN has no exact exchange, and usually puts barriers too low. Spin–orbit coupling is left out, but for the levels of free O, OH and halogen atoms, which are from separate first-order PBE0 runs in our DFT code.", "CCSD(T)": "On restricted Hartree–Fock orbitals with a frozen core, in def2-TZVPP, plus MP2's change on going to def2-QZVPP. It isn't extrapolated to a complete basis. Transition metals' outer s and p shells, and the d shells of Ga to Br and In to I, are correlated in these valence bases with no counterpoise correction, which overbinds their saddles and complexes (by up to 26 kJ/mol, or 39%, in a few tests in MP2).", "thermal_terms": "Ideal gases at 1 bar, of rigid rotors with unscaled harmonic vibrations, each in one conformer. The entropy of modes under about 100 cm⁻¹ is damped by Grimme's formula. All the methods share these terms.", "rates": "Transition-state theory from the free reactants over each saddle, with Eckart's tunnelling. That is in series with their meeting, as hard spheres 5 Å across, and with the products' parting, by detailed balance with such a meeting (or for a single product, with its falling apart at kT/h). They're forward rates, in the limit of high pressure, with any complex in a steady state. An error of 10 kJ/mol changes one eightfold at 300 °C. The shared entropies' error can be tenfold too, and isn't in the spread."}, "known_errors": ["Against measurements on small molecules, ωB97M-V missed three of our five marks. Its reaction enthalpies are off by 7 kJ/mol on average (8%) in 27 cases with no transition metal, which passed, and by 20 (24%) in 14 with one, which missed. Its 16 rates of abstraction are off threefold on average, which passed. Its 12 other rates are off twentyfold, and their changes between like cases by 106%, which missed. The worst are its only two of transition metals: Ti(NMe2)4 with NH3 is ten million times too slow, for no known reason, and Fe(CO)4 with H2, which changes spin, 20,000 times too fast. Its 20 activation energies are off by 7 kJ/mol (42%), which missed. In that order CCSD(T), which lacks that Ti case, is off by 6%, 16%, elevenfold, eightfold and 21%. Four more cases have no calculated rate. Nearly all the rates are of silanes and germanes, and none is of Mo, W, Ru, Rh or Ir, nor of an exchange between centres, a silylation, an addition to an oxo or a transfer of O.", "In 47 random cases with a rate, most of them small, a separate search from other random starts gave one over ten times higher in 1 (2%), by 300,000 times, and over ten times lower in 2.", "DFT refines only the potential's lowest saddle for a stage, unless that fails. "], "molecules": {"WH2Cl3": {"spin": "doublet", "reacting_bonds": ["W–Cl 2.26 Å, order 1.14"], "charges_e": ["W +0.44"], "dipole_D": 0.57, "symmetry_number": 1}, "BH3": {"spin": "singlet", "reacting_bonds": ["B–H 1.20 Å, order 0.98"], "charges_e": ["B +0.18"], "dipole_D": 0.0, "symmetry_number": 6}, "WH3Cl2": {"spin": "doublet", "reacting_bonds": ["W–H 1.68 Å, order 0.91"], "charges_e": ["W +0.41"], "dipole_D": 0.07, "symmetry_number": 2}, "BH2Cl": {"spin": "singlet", "reacting_bonds": ["B–Cl 1.74 Å, order 1.32"], "charges_e": ["B +0.17"], "dipole_D": 0.64, "symmetry_number": 2}}, "reaction_enthalpy_at_298_K_kJ_mol": {"ωB97M-V": 2.8, "PW6B95-D3(BJ)": 7.4, "PBE0-D3(BJ)": 4.7, "r²SCAN-D4": 8.5, "CCSD(T)": 7.3, "range": "5.7 kJ/mol, of values near zero", "signs": "agree"}, "of_which_zero_point_kJ_mol": 2.5, "reaction_entropy_at_298_K_J_mol_K": 4.5, "ωB97M-V_reaction_free_energy_at_1_bar_kJ_mol": {"100 °C": 0.7, "200 °C": -0.4, "300 °C": -1.6, "400 °C": -2.8}, "paths": [{"whole_spin": "doublet", "tries": 64, "path": "The lowest found. A lower one may exist.", "stages": [{"no_barrier": "On the potential the free reactants can fall together into the products' complex with no barrier. ωB97X-D3(BJ) single points at 20 places on that approach, from +8 to -99 kJ/mol over those molecules in their lowest spins, show none over 4 kJ/mol, though one between two of them wouldn't show, and that functional and basis tend to bind more than ωB97M-V does."}], "lowest_complexes_found": [{"what": "the reactants' complex", "enthalpy_over_the_free_reactants_at_298_K_kJ_mol": {"ωB97M-V": -106.1, "PW6B95-D3(BJ)": -124.5, "PBE0-D3(BJ)": -130.0, "r²SCAN-D4": -128.1, "range": "23.9 kJ/mol, 20% of their mean size", "signs": "agree"}, "entropy_at_298_K_J_mol_K": -170.6, "parting": ["W–Cl 2.29 Å, order 1.15", "B–H 1.29 Å, order 0.62"], "forming": ["W–H 1.92 Å, order 0.30", "B–Cl 3.57 Å, order 0.00"], "other_bonds_between_the_two": ["W–B 2.11 Å, order 0.61", "W–H 1.93 Å, order 0.31", "H–B 1.28 Å, order 0.64"], "charge_on_the_first_reactants_atoms_e": -0.06, "spin_on_them": 0.98}]}], "rates": {"no_saddle": "The methods enter only by the reaction's free energy, so their agreement says nothing of the rate's error.", "°C": [100, 200, 300, 400], "log10_rate_constant_cm3_per_molecule_and_s": {"ωB97M-V": [-9.7, -9.6, -9.5, -9.4], "PW6B95-D3(BJ)": [-10.2, -9.9, -9.8, -9.6], "PBE0-D3(BJ)": [-9.9, -9.7, -9.6, -9.5], "r²SCAN-D4": [-10.4, -10.1, -9.8, -9.7], "CCSD(T)": [-10.2, -9.9, -9.7, -9.6], "range": [0.7, 0.5, 0.3, 0.3]}, "ωB97M-V_log10_chance_per_collision": [-0.5, -0.4, -0.4, -0.3], "ωB97M-V_limited_at_300_°C_by": "the products' parting, so this is only a ceiling, and the need to line up can make the real rate far lower"}, "doubts": ["An open 5d shell has strong spin–orbit coupling, which is left out, and can move these energies by tens of kJ/mol.", "Some of these results are doubtful; see the notes after them."], "notes_on_the_results": {"doubts": ["WH2Cl3 has an imaginary mode, of 80i cm⁻¹, which is counted as real. A lower structure may lie near."]}, "run_times": ["search over shapes, conformers and spins, with the learned potential OrbMol-v2, 4 runs (4 to 6 atoms): 12 to 18 s each on 4 vCPUs (AMD EPYC).", "ωB97X-D3(BJ) relaxations and vibrations, and single points in four functionals, in PySCF, 4 runs (6 atoms): 452 to 899 s each on 16 vCPUs (AMD EPYC).", "search for forms with the ligands in other places, with the learned potential OrbMol-v2, 2 runs (6 atoms): 26 to 30 s each on 4 vCPUs (Intel Xeon).", "ωB97X-D3(BJ) relaxations and vibrations, and single points in four functionals, in PySCF, 2 runs (4 atoms): 14 to 18 s each on 4 vCPUs (AMD EPYC).", "search for a reaction's path, with the learned potential OrbMol-v2 (10 atoms): 187 s on 16 vCPUs (AMD EPYC).", "ωB97X-D3(BJ) single points along a path, in PySCF (10 atoms): 636 s on 8 vCPUs (Intel Xeon).", "ωB97X-D3(BJ) relaxation of a complex, its vibrations, and single points in four functionals, in PySCF (10 atoms): 663 s on 8 vCPUs (AMD EPYC).", "CCSD(T) in a triple-zeta basis, and MP2 in that and a quadruple-zeta one, in PySCF, 2 runs (6 atoms): 495 to 2,038 s each on 8 vCPUs (AMD EPYC).", "CCSD(T) in a triple-zeta basis, and MP2 in that and a quadruple-zeta one, in PySCF, 2 runs (4 atoms): 5 to 42 s each on 4 vCPUs (AMD EPYC)."]}